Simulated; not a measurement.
{"reaction": "ZrCl4 + SiH2I2 → ZrCl3I + SiH2ClI", "what": "Exchange of ligands in the gas: Cl on Zr changes places with I on the Si of SiH2I2.", "about": "One reaction of two uncharged molecules in the gas. The first is a precursor for atomic layer or chemical vapour deposition, a fragment of one or the product of its earlier exchanges, and the other a co-reactant, etchant, by-product or radical that it may meet. Such reactions run where doses overlap, and are only analogues of those on a surface. The reaction was listed by rule, so the same pair may react faster in another way, and its molecules may never have been made. Each is taken as a monomer, though some, such as BH3 and many of Al's, dimerise. Formulas show which atoms are joined, and no multiple bonds.", "method": {"program": "PySCF 2.15.1, in Gaussian basis sets with density fitting. Elements beyond Kr have scalar-relativistic core potentials, and lighter ones no relativity.", "search": "The learned potential OrbMol-v2 searched each molecule's shapes, conformers and spins. It sought the path from random guesses with the bonds half made, and by drawing the free molecules together, and followed each saddle down on both sides. Isomers of one complex are taken to interconvert freely.", "structures": "The lowest few forms of each molecule and the lowest path's saddles were relaxed in ωB97X-D3(BJ), in def2-TZVP with def2-SVP on C and H. So were that path's intermediates, and the reactants' complex and the deepest one where the potential binds them by over 34 kJ/mol, in one whole spin. That functional also gave the harmonic vibrations (by finite differences), the dipoles, the Mayer bond orders and the Hirshfeld charges, whose free atoms are spherical, spin-restricted Hartree–Fock ones.", "energies": "Single points on those structures in def2-TZVPD, with no counterpoise correction. ωB97M-V is the main method, and each molecule has the spin that is lowest in it. Open shells are unrestricted, and so is a singlet saddle, pair's complex or molecule with a partly filled d shell, where ωB97X-D3(BJ) finds that lower. Those states were tested for stability only in that functional, from which the others start. The d⁰ molecules of Cr, Ru and Os were tested too, unless a doubt says otherwise, but are taken as open shells only where all four functionals prefer that by 8 kJ/mol or more, since exact exchange favours it. Other singlet molecules are restricted and untested. r²SCAN has no exact exchange, and usually puts barriers too low. Spin–orbit coupling is left out, but for the levels of free O, OH and halogen atoms, which are from separate first-order PBE0 runs in our DFT code.", "CCSD(T)": "On restricted Hartree–Fock orbitals with a frozen core, in def2-TZVPP, plus MP2's change on going to def2-QZVPP. It isn't extrapolated to a complete basis. Transition metals' outer s and p shells, and the d shells of Ga to Br and In to I, are correlated in these valence bases with no counterpoise correction, which overbinds their saddles and complexes (by up to 26 kJ/mol, or 39%, in a few tests in MP2).", "thermal_terms": "Ideal gases at 1 bar, of rigid rotors with unscaled harmonic vibrations, each in one conformer. The entropy of modes under about 100 cm⁻¹ is damped by Grimme's formula. All the methods share these terms.", "rates": "Transition-state theory from the free reactants over each saddle, with Eckart's tunnelling. That is in series with their meeting, as hard spheres 5 Å across, and with the products' parting, by detailed balance with such a meeting (or for a single product, with its falling apart at kT/h). They're forward rates, in the limit of high pressure, with any complex in a steady state. An error of 10 kJ/mol changes one eightfold at 300 °C. The shared entropies' error can be tenfold too, and isn't in the spread."}, "known_errors": ["Against measurements on small molecules, ωB97M-V missed three of our five marks. Its reaction enthalpies are off by 7 kJ/mol on average (8%) in 27 cases with no transition metal, which passed, and by 20 (24%) in 14 with one, which missed. Its 16 rates of abstraction are off threefold on average, which passed. Its 12 other rates are off twentyfold, and their changes between like cases by 106%, which missed. The worst are its only two of transition metals: Ti(NMe2)4 with NH3 is ten million times too slow, for no known reason, and Fe(CO)4 with H2, which changes spin, 20,000 times too fast. Its 20 activation energies are off by 7 kJ/mol (42%), which missed. In that order CCSD(T), which lacks that Ti case, is off by 6%, 16%, elevenfold, eightfold and 21%. Four more cases have no calculated rate. Nearly all the rates are of silanes and germanes, and none is of Mo, W, Ru, Rh or Ir, nor of an exchange between centres, a silylation, an addition to an oxo or a transfer of O.", "In 47 random cases with a rate, most of them small, a separate search from other random starts gave one over ten times higher in 1 (2%), by 300,000 times, and over ten times lower in 2.", "DFT refines only the potential's lowest saddle for a stage, unless that fails. "], "molecules": {"ZrCl4": {"spin": "singlet", "reacting_bonds": ["Zr–Cl 2.31 Å, order 1.12"], "charges_e": ["Zr +0.63"], "dipole_D": 0.01, "symmetry_number": 12}, "SiH2I2": {"spin": "singlet", "reacting_bonds": ["Si–I 2.41 Å, order 1.18"], "charges_e": ["Si +0.24"], "dipole_D": 0.84, "symmetry_number": 2}, "ZrCl3I": {"spin": "singlet", "reacting_bonds": ["Zr–I 2.65 Å, order 1.19"], "charges_e": ["Zr +0.56"], "dipole_D": 0.45, "symmetry_number": 3}, "SiH2ClI": {"spin": "singlet", "reacting_bonds": ["Si–Cl 2.04 Å, order 1.18"], "charges_e": ["Si +0.30"], "dipole_D": 1.06, "symmetry_number": 1}}, "reaction_enthalpy_at_298_K_kJ_mol": {"ωB97M-V": 1.2, "PBE0-D3(BJ)": 1.5, "r²SCAN-D4": 0.8, "CCSD(T)": -2.2, "range": "3.7 kJ/mol, of values near zero", "signs": "too near zero to tell"}, "of_which_zero_point_kJ_mol": 0.8, "reaction_entropy_at_298_K_J_mol_K": 14.5, "ωB97M-V_reaction_free_energy_at_1_bar_kJ_mol": {"100 °C": -4.1, "200 °C": -5.4, "300 °C": -6.6, "400 °C": -7.8}, "paths": [{"whole_spin": "singlet", "tries": 240, "path": "The lowest found. A lower one may exist.", "stages": [{"saddle_between": "the reactants' complex and the products' complex, by descents in DFT", "imaginary_mode_cm-1": "116i", "enthalpy_over_the_free_reactants_at_298_K_kJ_mol": {"ωB97M-V": 79.1, "PW6B95-D3(BJ)": 68.3, "PBE0-D3(BJ)": 68.8, "r²SCAN-D4": 77.5, "CCSD(T)": 76.1, "range": "10.8 kJ/mol, 15% of their mean size", "signs": "agree"}, "of_which_zero_point_kJ_mol": 2.9, "entropy_at_298_K_J_mol_K": -167.5, "parting": ["Zr–Cl 2.59 Å, order 0.53", "Si–I 2.73 Å, order 0.63"], "forming": ["Zr–I 2.81 Å, order 0.73", "Si–Cl 2.31 Å, order 0.67"], "charge_on_the_first_reactants_atoms_e": -0.06, "structure_Å": "Zr 0.00 0.00 0.00; Cl -1.42 0.62 1.71; Cl -0.93 -1.59 -1.41; Cl 0.98 -2.00 1.33; Cl -0.01 1.85 -1.41; I 5.15 -0.76 2.74; Si 2.73 -1.17 2.58; H 2.00 -0.27 3.48; H 2.80 -2.56 3.09; I 2.67 0.66 0.55"}]}], "rates": {"°C": [100, 200, 300, 400], "log10_rate_constant_cm3_per_molecule_and_s": {"ωB97M-V": [-26.3, -23.9, -22.3, -21.1], "PBE0-D3(BJ)": [-24.9, -22.8, -21.3, -20.3], "r²SCAN-D4": [-26.1, -23.7, -22.1, -21.0], "CCSD(T)": [-25.9, -23.6, -22.0, -20.9], "range": [1.4, 1.1, 1.0, 0.8]}, "ωB97M-V_log10_chance_per_collision": [-16.6, -14.2, -12.7, -11.5], "ωB97M-V_limited_at_300_°C_by": "a saddle", "ωB97M-V_tunnelling_factor_at_the_highest_saddle": [1.0, 1.0, 1.0, 1.0]}, "doubts": ["Some of these results are doubtful; see the notes after them."], "notes_on_the_results": {"doubts": ["ZrCl3I didn't converge in PW6B95-D3(BJ)."]}, "run_times": ["search over shapes, conformers and spins, with the learned potential OrbMol-v2, 4 runs (5 atoms): 13 to 16 s each on 4 vCPUs (AMD EPYC, Intel Xeon).", "ωB97X-D3(BJ) relaxations and vibrations, and single points in four functionals, in PySCF, 2 runs (5 atoms): 164 to 689 s each on 8 vCPUs (AMD EPYC).", "ωB97X-D3(BJ) relaxations and vibrations, and single points in four functionals, in PySCF, 2 runs (5 atoms): 95 to 118 s each on 4 vCPUs (AMD EPYC).", "search for a reaction's path, with the learned potential OrbMol-v2, 2 runs (10 atoms): 267 to 391 s each on 16 vCPUs (AMD EPYC).", "ωB97X-D3(BJ) saddle search and vibrations, and single points in four functionals, in PySCF (10 atoms): 2,778 s on 16 vCPUs (AMD EPYC).", "CCSD(T) in a triple-zeta basis, and MP2 in that and a quadruple-zeta one, in PySCF (10 atoms): 5,802 s on 32 vCPUs (AMD EPYC).", "CCSD(T) in a triple-zeta basis, and MP2 in that and a quadruple-zeta one, in PySCF, 3 runs (5 atoms): 122 to 769 s each on 8 vCPUs (AMD EPYC).", "CCSD(T) in a triple-zeta basis, and MP2 in that and a quadruple-zeta one, in PySCF (5 atoms): 82 s on 4 vCPUs (AMD EPYC)."]}